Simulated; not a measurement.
{"formula": "Ti2Pd3Cu", "space_group": "P4mm", "property": "plasma frequency and Fermi velocity", "method": {"name": "r²SCAN", "program": "The DFT code and BoltzTraP2 26.3.1", "known_error": "In our tests on 28 metals, its plasma frequencies missed the measured ones by 13% in the median and were mostly too high, most of all in the magnets Fe and FeSn, at 1.7 and 2.6 times the measured."}, "notes": ["BoltzTraP2 interpolated the bands from 544 irreducible k-points. The sums over the Fermi surface are at 300 K, without spin–orbit coupling. The plasma frequency is Drude's, unscreened. All electrons are taken to have one mean free path λ, which isn't calculated. Correlations that make electrons heavier are left out."], "structure": {"cell": {"a": 3.254, "c": 8.343}, "sites": [["Ti", "1a", 0, 0, 0], ["Ti", "1b", 0.5, 0.5, 0.4967], ["Pd", "1a", 0, 0, 0.3223], ["Pd", "1a", 0, 0, 0.6547], ["Pd", "1b", 0.5, 0.5, 0.8513], ["Cu", "1b", 0.5, 0.5, 0.1655]], "relaxed_in": "r²SCAN", "starting_structure": "a guess, made by putting other elements into another crystal's structure, and relaxing or resizing it with learned potentials"}, "values": {"plasma_frequency_eV": 3.83, "rms_fermi_velocity_1e5_m_per_s": 4.89, "resistivity_times_mean_free_path_1e-16_ohm_m2": 17.4, "lowest_plasma_frequency_eV": 2.65, "highest_plasma_frequency_eV": 4.3, "resistivity_times_mean_free_path_along_best_axis_1e-16_ohm_m2": 13.7, "resistivity_times_mean_free_path_along_worst_axis_1e-16_ohm_m2": 38.0}, "ground_state": {"method": "r²SCAN", "program": "dft", "energy_above_hull_meV_per_atom": 0, "magnetic_order": "none"}, "notes_on_the_results": {"notes": ["The plasma frequency is 4.30 eV in the ab plane and 2.65 along c, with a root mean square of 3.83. On their own k-mesh, these sums have 0.35 states per eV and atom at the Fermi level.", "The resistivity times λ is 13.7 × 10⁻¹⁶ Ω m² in the ab plane and 38.0 along c, with a harmonic mean of 17.4."]}, "run_times": {"this_property": ["r²SCAN single point with band energies, 4 runs (6 atoms, 486 k-points): from 16 s (bands at 92 k-points) to 31 s (bands at 320 k-points) on 4 vCPUs (AMD EPYC), summing to 97 s.", "r²SCAN single point with band energies (6 atoms, 486 k-points, bands at 544 k-points): 13 s on 16 vCPUs (AMD EPYC).", "BoltzTraP2, band interpolation and Boltzmann transport, 3 runs (6 atoms): from 5 s (4 bands, 216 irreducible k-points) to 7 s (4 bands, 544 irreducible k-points) on 4 vCPUs (AMD EPYC), summing to 18 s.", "Together these used 11 vCPU-minutes."]}}